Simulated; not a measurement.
{"reaction": "SiClF(CH3)2 + HF → SiClF2CH3 + CH4", "what": "Protolysis in the gas: the F of HF takes the place of CH3 on Si, and that leaves with its H.", "about": "One reaction of two uncharged molecules in the gas. The first is a precursor for atomic layer or chemical vapour deposition, a fragment of one or the product of its earlier exchanges, and the other a co-reactant, etchant, by-product or radical that it may meet. Such reactions run where doses overlap, and are only analogues of those on a surface. The reaction was listed by rule, so the same pair may react faster in another way, and its molecules may never have been made. Each is taken as a monomer, though some, such as BH3 and many of Al's, dimerise. Formulas show which atoms are joined, and no multiple bonds.", "method": {"program": "PySCF 2.15.1, in Gaussian basis sets with density fitting. Elements beyond Kr have scalar-relativistic core potentials, and lighter ones no relativity.", "search": "The learned potential OrbMol-v2 searched each molecule's shapes, conformers and spins. It sought the path from random guesses with the bonds half made, and by drawing the free molecules together, and followed each saddle down on both sides. Isomers of one complex are taken to interconvert freely.", "structures": "The lowest few forms of each molecule and the lowest path's saddles were relaxed in ωB97X-D3(BJ), in def2-TZVP with def2-SVP on C and H. So were that path's intermediates, and the reactants' complex and the deepest one where the potential binds them by over 34 kJ/mol, in one whole spin. That functional also gave the harmonic vibrations (by finite differences), the dipoles, the Mayer bond orders and the Hirshfeld charges, whose free atoms are spherical, spin-restricted Hartree–Fock ones.", "energies": "Single points on those structures in def2-TZVPD, with no counterpoise correction. ωB97M-V is the main method, and each molecule has the spin that is lowest in it. Open shells are unrestricted, and so is a singlet saddle, pair's complex or molecule with a partly filled d shell, where ωB97X-D3(BJ) finds that lower. Those states were tested for stability only in that functional, from which the others start. The d⁰ molecules of Cr, Ru and Os were tested too, unless a doubt says otherwise, but are taken as open shells only where all four functionals prefer that by 8 kJ/mol or more, since exact exchange favours it. Other singlet molecules are restricted and untested. r²SCAN has no exact exchange, and usually puts barriers too low. Spin–orbit coupling is left out, but for the levels of free O, OH and halogen atoms, which are from separate first-order PBE0 runs in our DFT code.", "CCSD(T)": "On restricted Hartree–Fock orbitals with a frozen core, in def2-TZVPP, plus MP2's change on going to def2-QZVPP. It isn't extrapolated to a complete basis. Transition metals' outer s and p shells, and the d shells of Ga to Br and In to I, are correlated in these valence bases with no counterpoise correction, which overbinds their saddles and complexes (by up to 26 kJ/mol, or 39%, in a few tests in MP2).", "thermal_terms": "Ideal gases at 1 bar, of rigid rotors with unscaled harmonic vibrations, each in one conformer. The entropy of modes under about 100 cm⁻¹ is damped by Grimme's formula. All the methods share these terms.", "rates": "Transition-state theory from the free reactants over each saddle, with Eckart's tunnelling. That is in series with their meeting, as hard spheres 5 Å across, and with the products' parting, by detailed balance with such a meeting (or for a single product, with its falling apart at kT/h). They're forward rates, in the limit of high pressure, with any complex in a steady state. An error of 10 kJ/mol changes one eightfold at 300 °C. The shared entropies' error can be tenfold too, and isn't in the spread."}, "known_errors": ["Against measurements on small molecules, ωB97M-V missed three of our five marks. Its reaction enthalpies are off by 7 kJ/mol on average (8%) in 27 cases with no transition metal, which passed, and by 20 (24%) in 14 with one, which missed. Its 16 rates of abstraction are off threefold on average, which passed. Its 12 other rates are off twentyfold, and their changes between like cases by 106%, which missed. The worst are its only two of transition metals: Ti(NMe2)4 with NH3 is ten million times too slow, for no known reason, and Fe(CO)4 with H2, which changes spin, 20,000 times too fast. Its 20 activation energies are off by 7 kJ/mol (42%), which missed. In that order CCSD(T), which lacks that Ti case, is off by 6%, 16%, elevenfold, eightfold and 21%. Four more cases have no calculated rate. Nearly all the rates are of silanes and germanes, and none is of Mo, W, Ru, Rh or Ir, nor of an exchange between centres, a silylation, an addition to an oxo or a transfer of O.", "In 47 random cases with a rate, most of them small, a separate search from other random starts gave one over ten times higher in 1 (2%), by 300,000 times, and over ten times lower in 2.", "DFT refines only the potential's lowest saddle for a stage, unless that fails. "], "molecules": {"SiClF(CH3)2": {"spin": "singlet", "reacting_bonds": ["Si–C 1.85 Å, order 1.15"], "charges_e": ["Si +0.45"], "dipole_D": 2.49, "symmetry_number": 1}, "HF": {"spin": "singlet", "reacting_bonds": ["H–F 0.93 Å, order 0.97"], "dipole_D": 1.9, "symmetry_number": 1}, "SiClF2CH3": {"spin": "singlet", "reacting_bonds": ["Si–F 1.59 Å, order 1.15"], "charges_e": ["Si +0.51"], "dipole_D": 2.31, "symmetry_number": 1}, "CH4": {"spin": "singlet", "reacting_bonds": ["H–C 1.10 Å, order 1.00"], "dipole_D": 0.0, "symmetry_number": 12}}, "reaction_enthalpy_at_298_K_kJ_mol": {"ωB97M-V": -143.3, "PW6B95-D3(BJ)": -146.0, "PBE0-D3(BJ)": -135.2, "r²SCAN-D4": -149.5, "CCSD(T)": -145.0, "range": "14.3 kJ/mol, 10% of their mean size", "signs": "agree"}, "of_which_zero_point_kJ_mol": 4.2, "reaction_entropy_at_298_K_J_mol_K": -5.3, "ωB97M-V_reaction_free_energy_at_1_bar_kJ_mol": {"100 °C": -141.3, "200 °C": -140.4, "300 °C": -139.3, "400 °C": -138.1}, "paths": [{"whole_spin": "singlet", "tries": 192, "path": "The lowest found. A lower one may exist.", "stages": [{"saddle_between": "the reactants' complex and the products' complex, by descents in DFT", "imaginary_mode_cm-1": "935i", "enthalpy_over_the_free_reactants_at_298_K_kJ_mol": {"ωB97M-V": 136.6, "PW6B95-D3(BJ)": 136.1, "PBE0-D3(BJ)": 132.7, "r²SCAN-D4": 120.5, "CCSD(T)": 153.2, "range": "32.7 kJ/mol, 24% of their mean size", "signs": "agree"}, "of_which_zero_point_kJ_mol": 0.3, "entropy_at_298_K_J_mol_K": -149.0, "parting": ["Si–C 2.08 Å, order 0.71", "H–F 1.21 Å, order 0.36"], "forming": ["Si–F 1.94 Å, order 0.55", "H–C 1.31 Å, order 0.46"], "other_bonds_between_the_two": ["Si–H 1.80 Å, order 0.15"], "charge_on_the_first_reactants_atoms_e": 0.08, "structure_Å": "C 0.00 0.00 0.00; H -0.94 0.54 0.18; H -0.26 -1.01 -0.37; H 0.59 0.51 -0.78; Si 0.98 -0.14 1.56; C 1.43 -1.97 2.45; H 0.90 -2.67 3.12; H 1.70 -2.53 1.55; H 2.32 -1.64 2.99; F 2.49 -0.19 0.96; Cl 1.20 1.47 2.80; F -0.66 -0.61 2.49; H 0.25 -1.41 2.60"}]}], "rates": {"°C": [100, 200, 300, 400], "log10_rate_constant_cm3_per_molecule_and_s": {"ωB97M-V": [-33.1, -29.0, -26.3, -24.4], "PW6B95-D3(BJ)": [-33.0, -28.9, -26.2, -24.3], "PBE0-D3(BJ)": [-32.5, -28.6, -25.9, -24.0], "r²SCAN-D4": [-30.8, -27.2, -24.8, -23.1], "CCSD(T)": [-35.4, -30.8, -27.8, -25.6], "range": [4.6, 3.6, 3.0, 2.5]}, "ωB97M-V_log10_chance_per_collision": [-23.8, -19.8, -17.1, -15.2], "ωB97M-V_limited_at_300_°C_by": "a saddle", "ωB97M-V_tunnelling_factor_at_the_highest_saddle": [1.8, 1.4, 1.3, 1.2]}, "run_times": ["search over shapes, conformers and spins, with the learned potential OrbMol-v2, 4 runs (2 to 11 atoms): 9 to 16 s each on 4 vCPUs (AMD EPYC, Intel Xeon).", "ωB97X-D3(BJ) relaxations and vibrations, and single points in four functionals, in PySCF, 2 runs (8 to 11 atoms): 91 to 303 s each on 8 vCPUs (AMD EPYC, Intel Xeon).", "ωB97X-D3(BJ) relaxations and vibrations, and single points in four functionals, in PySCF, 2 runs (2 to 5 atoms): 10 to 15 s each on 4 vCPUs (AMD EPYC).", "search for a reaction's path, with the learned potential OrbMol-v2, 2 runs (13 atoms): 296 to 368 s each on 16 vCPUs (AMD EPYC, Intel Xeon).", "ωB97X-D3(BJ) saddle search and vibrations, and single points in four functionals, in PySCF (13 atoms): 947 s on 8 vCPUs (AMD EPYC).", "CCSD(T) in a triple-zeta basis, and MP2 in that and a quadruple-zeta one, in PySCF (13 atoms): 821 s on 16 vCPUs (AMD EPYC).", "CCSD(T) in a triple-zeta basis, and MP2 in that and a quadruple-zeta one, in PySCF, 2 runs (8 to 11 atoms): 209 to 724 s each on 8 vCPUs (AMD EPYC).", "CCSD(T) in a triple-zeta basis, and MP2 in that and a quadruple-zeta one, in PySCF, 2 runs (2 to 5 atoms): 4 to 7 s each on 4 vCPUs (AMD EPYC)."]}